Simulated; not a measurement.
{"formula": "Ca2Ni7GaP3", "space_group": "I-4m2", "property": "orbital make-up of the electronic states", "method": {"name": "r²SCAN, with Löwdin's projections of the states", "program": "our DFT code", "known_error": "In our tests on 61 crystals, our DFT code and VASP agreed within 0.05 eV on a centre and 1 point on a share nine times in ten, but another choice of orbitals often changes a share by 10 to 60% of itself, and typically moves a centre by 0.1 eV, or by 0.3 for an early metal's d and 0.7 for a metal's p."}, "notes": ["Our DFT code projects the states on free atoms' orbitals, made orthogonal by Löwdin's method, and our own script averages over energy, so counts and shares are approximate.", "A shell's centre is the mean energy of the middle 80% of its filled states, over all its element's atoms, and its marks are the means around their 10% and 90% points. Its count includes its share of the bonds, so a formally empty shell has one too.", "Energies are from the Fermi level, and states are counted down to −12 eV, or −17 for Ga 4s, Ga 4p and P 3p. A shell may have gaps between its marks, so its centre is a mean and needn't be a level. Weight in a distant band can pull a mark far out, and the centre too.", "Densities of states are of both spins, and are converged to about 5%, except beside narrow peaks and in dips. Those at the Fermi level are averaged over about 0.1 eV, so beside a steep edge they take in its tail.", "The rest of the states lies in shells that aren't named, such as most elements' outer s, or in no orbital, as between the atoms. Most metals' empty p shells aren't projected on, so their neighbours' counts and shares take in part of that weight.", "The empty d shell of Ca is projected on for the shares, and not for the counts.", "The d shell of Ca is wide enough to take in part of the neighbours' states, so its weight at the Fermi level can be too high."], "structure": {"cell": {"a": 3.883, "c": 23.681}, "sites": [["Ca", "4e", 0, 0, 0.3397], ["Ni", "2a", 0, 0, 0], ["Ni", "4e", 0, 0, 0.2083], ["Ni", "4f", 0, 0.5, 0.0637], ["Ni", "4f", 0, 0.5, 0.5644], ["Ga", "2b", 0, 0, 0.5], ["P", "2c", 0, 0.5, 0.25], ["P", "4e", 0, 0, 0.1138]], "relaxed_in": "r²SCAN", "starting_structure": "a guess, made by putting other elements into a structure that a learned potential had relaxed, and scaling its cell"}, "values": {"filled_shells": {"Ni 3d": {"electrons_per_atom": 8.9, "centre_eV": -1.99, "lower_mark_eV": -3.9, "upper_mark_eV": -0.8}, "Ga 4s": {"electrons_per_atom": 1.3, "centre_eV": -7.74, "lower_mark_eV": -9.1, "upper_mark_eV": -3.1}, "Ga 4p": {"electrons_per_atom": 2.7, "centre_eV": -4.1, "lower_mark_eV": -6.8, "upper_mark_eV": -2.0}, "P 3p": {"electrons_per_atom": 4.2, "centre_eV": -4.27, "lower_mark_eV": -6.0, "upper_mark_eV": -1.0}}, "states_at_the_fermi_level_per_eV_per_atom": 0.47, "mean_states_per_eV_per_atom_in_ranges_from_the_fermi_level": {"−1.5 to 0 eV": 1.23, "−0.3 to 0 eV": 0.62, "0 to 0.3 eV": 0.43, "0 to 1.5 eV": 0.37}, "shares_at_the_fermi_level_percent": {"Ni 3d": 68, "P 3p": 15, "Ca 3d": 5, "Ga 4p": 4, "the rest": 8}, "states_at_the_fermi_level_per_eV_per_atom_of_its_element": {"Ca 3d": 0.15, "Ni 3d": 0.6, "Ga 4s": 0.027, "Ga 4p": 0.24, "P 3p": 0.31}}, "ground_state": {"method": "r²SCAN", "program": "our DFT code", "energy_above_hull_meV_per_atom": 4, "magnetic_order": "none"}, "notes_on_the_results": {"notes": ["Within 1.5 eV of the Fermi level the density of states, per eV and atom and averaged over about 0.1 eV, is highest (2.74) at the lower end of that range. Within 1.5 eV of the Fermi level it is lowest (0.26) at the upper end of that range."]}, "run_times": {"this_property": ["Our DFT code, r²SCAN single point with density of states, 2 runs (13 atoms, 9×9×9 k-mesh, 17×17×17 k-mesh for the density of states): 87 s to 1.9 min each on 16 vCPUs (AMD EPYC).", "Of these, the runs added for the analysis of the shells (methods run: r²SCAN) used 30 vCPU-minutes.", "Of these, the runs added for the analysis of the Fermi level (methods run: r²SCAN) used 23 vCPU-minutes.", "A calculation may also rest on runs that weren't added for it."]}}